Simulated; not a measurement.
{"formula": "Ba2TmAg5S6", "space_group": "C2/m", "property": "band gap", "method": {"name": "HSE06, without phonons or spin–orbit coupling", "program": "our DFT code", "known_error": "In our tests on 80 compounds of Cu or Ag, HSE06 missed the measured gap by 0.35 eV on average, and was usually too narrow."}, "notes": ["Real 4f levels can lie within the gap, and absorb light below it.", "Coordinates of k are in the reciprocal axes of the conventional cell.", "The remaining notes are on the crystal's structure and ground state.", "Tm is calculated as trivalent, with its 4f electrons held in the core, so their moment and levels are left out. Its PAW file is pslibrary's, regenerated with an added f projector that was set by agreement with VASP.", "Tm's empty 4f level may really lie below the conduction band, and narrow the gap."], "structure": {"cell": {"a": 13.922, "b": 4.158, "c": 11.213, "beta": 95.3}, "sites": [["Ag", "2a", 0, 0, 0], ["Ag", "4i", 0.0185, 0, 0.2514], ["Ag", "4i", 0.3561, 0, 0.0445], ["Ba", "4i", 0.2547, 0, 0.7021], ["Tm", "2d", 0, 0.5, 0.5], ["S", "4i", 0.1231, 0, 0.4539], ["S", "4i", 0.1589, 0, 0.1008], ["S", "4i", 0.4124, 0, 0.2709]], "relaxed_in": "r²SCAN", "starting_structure": "a guess, made by putting other elements into another crystal's structure, and relaxing or resizing it with learned potentials"}, "values": {"band_gap_eV": 2.28, "gap_type": "indirect", "valence_top_at": "Γ", "conduction_bottom_at": "zone-boundary point k = (1, 0, −0.5)", "least_direct_gap_eV": 2.41, "least_direct_gap_at": "Γ"}, "ground_state": {"method": "r²SCAN", "program": "our DFT code", "energy_above_hull_meV_per_atom": 0, "band_gap_eV": 1.67, "magnetic_order_without_4f_moments": "none"}, "run_times": {"this_property": ["Our DFT code, HSE06 single point with band energies (14 atoms, 36 k-points, bands at 4 k-points): 98 s on 16 vCPUs (AMD EPYC)."]}}